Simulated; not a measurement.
{"material": "P6₃/mmc WSe₂(0001) on P6₃/mmc MoS₂(0001)", "family": "junctions of semiconductors and insulators", "design": {"substrate": "MoS2", "film": "WSe2", "fit": 1}, "method": "One abrupt interface between two stoichiometric slabs in vacuum, at 0 K, with the film strained to the substrate. Indices are on the axes of each space group's standard setting. Each crystal was relaxed beforehand in r²SCAN+rVV10 in VASP. The learned potential PET-MAD ranked its faces and endings, and with D3 chose the arrangement, and but for magnetic metals and some other magnets set the film's thinning and inner displacements and each slab's far face, which DFT holds as they are. r²SCAN+rVV10 in our DFT code (PAW, 480 eV, dipole correction) relaxed up to 6 Å on each side of the interface, and the same atoms of each slab alone, for up to three pairs of endings. The values are those of the pair with the highest work of separation less the cost of its two cuts, which is the potential's less what the bare slabs gain in DFT. Band edges are those of the unstrained bulk crystals in HSE06, plus any spin–orbit shift from r²SCAN in VASP, lined up by the atoms' potentials in each slab's middle, and followed to the interface along any field there.", "check_against_measurements": {"summary": "The valence offsets were compared with published measurements on 103 pairs, whatever face was measured, and the conduction offsets on 40, many of them derived from measured gaps. They were 0.91 and 0.93 eV off (root mean square). Half of the valence offsets were within 0.38 eV, but 19 missed by over 1 eV, and the worst by 3.9 eV. Sorted afterwards, those with a face that is said to be made neutral by a partly filled plane, or with a warning of a field, did no better than predicting no change, and those with a gap of over 6 eV were about 1.2 eV off. The work and the dipole are unchecked. About a fifth of the library was added after this comparison: most of its magnets, ordered alloys and semimetals, every crystal of over 24 atoms, and those with Pr, Nd or a noble gas.", "properties": {"valence offset": {"bar": "missed, with a mean error in a change of 0.92 eV, against a bar of 0.35 and 1.76 for predicting no change", "least_change_taken_as_resolved": "0.95 eV"}, "conduction offset": {"bar": "missed, with a mean error in a change of 0.70 eV, against a bar of 0.35 and 1.42 for predicting no change", "least_change_taken_as_resolved": "0.95 eV"}}}, "warnings": ["Nothing tests how far the two crystals would react in time, or whether this interface could be grown. Other faces, endings or oxygen contents can give very different values."], "caution": "Some of these results are doubtful; see the notes after them.", "substrate": {"formula": "MoS2", "space_group": "P6_3/mmc", "lattice_lengths_A": [3.175, 3.175, 12.402], "face": "(0001)", "cells_in_the_ending": 1, "outer_planes_before_relaxing": "S, Mo at 1.6 Å", "on_the_relaxed_bare_face": "each element's outermost atom lies at a depth of 0.0 Å for S and 1.6 Å for Mo", "hse06_gap_eV": 1.45, "r2scan_rvv10_gap_without_spin_orbit_coupling_eV": 1.01, "spin_orbit_coupling_included": true, "bare_ionisation_energy_eV": 5.73, "bare_electron_affinity_eV": 4.29}, "film": {"formula": "WSe2", "space_group": "P6_3/mmc", "lattice_lengths_A": [3.299, 3.299, 13.083], "face": "(0001)", "cells_in_the_ending": 1, "outer_planes_before_relaxing": "Se, W at 1.7 Å", "on_the_relaxed_bare_face": "each element's outermost atom lies at a depth of 0.0 Å for Se and 1.7 Å for W", "note": "The lattice lengths are the unstrained crystal's, and the bare levels the strained film's.", "hse06_gap_eV": 1.42, "r2scan_rvv10_gap_without_spin_orbit_coupling_eV": 1.12, "spin_orbit_coupling_included": true, "bare_ionisation_energy_eV": 4.92, "bare_electron_affinity_eV": 3.51}, "fit": "1 cell of WSe₂(0001) on 1 of MoS₂(0001), with [2-1-10] along [11-20], in 8.7 Å² and 24 atoms; the film is strained by −3.8% and −3.8% in the plane and +2.4% along its normal", "values": {"valence_offset_eV": 0.63, "conduction_offset_eV": 0.6, "work_of_separation_J_per_m2": 0.41, "shortest_distance_across_A": 3.62, "interface_dipole_eV": -0.18, "alignment": "staggered (type II), with the lower conduction edge in MoS₂ and the higher valence edge in WSe₂"}, "standard_errors": {}, "definitions": {"valence_offset_eV": "The film's valence edge less the substrate's.", "conduction_offset_eV": "The film's conduction edge less the substrate's.", "work_of_separation_J_per_m2": "The energy to part the interface into two relaxed slabs, with the film still strained.", "shortest_distance_across_A": "The shortest distance between an atom of the substrate and one of the film.", "interface_dipole_eV": "How far joining raises the film's levels against the substrate's, from where a common vacuum level puts them."}, "search": ["the learned potential PET-MAD, with D3's dispersion, relaxed 32 placings, and has a work of separation of 0.48 J/m² for this one", "MoS₂ ends, before relaxing and in one cell of its face, in S, Mo at 1.6 Å", "WSe₂ ends, before relaxing and in one cell of its face, in Se, W at 1.7 Å"], "other_endings": [], "bonding": "shortest distance across 3.62 Å (Se–S, the film's atom first); contacts within 1.17 times their covalent radii and 0.7 Å of both atoms' shortest: none", "structure": {"cell_A": [[3.175, 0.0, 0.0], [-1.587, 2.749, 0.0], [0.0, 0.0, 61.44]], "symbols": "S Mo S S Mo S S Mo S S Mo S Se W Se Se W Se Se W Se Se W Se", "substrate_atoms": 12, "positions_from_the_learned_potential_A": [[1.59, 0.92, 6.54], [-0.0, 1.83, 8.1], [1.59, 0.92, 9.65], [-0.0, 1.83, 12.7], [1.59, 0.92, 14.26], [-0.0, 1.83, 15.81], [1.59, 0.92, 18.9], [-0.0, 1.83, 20.46], [1.59, 0.92, 22.01], [0.0, 1.83, 25.04], [1.59, 0.91, 26.6], [0.0, 1.83, 28.16], [1.57, 0.89, 54.9], [-0.02, 1.8, 53.18], [1.56, 0.88, 51.47], [-0.03, 1.81, 48.12], [1.55, 0.89, 46.41], [-0.03, 1.81, 44.7], [1.56, 0.89, 41.42], [-0.03, 1.81, 39.71], [1.56, 0.89, 38.0], [1.57, 2.73, 34.75], [-0.02, 1.81, 33.04], [1.57, 2.73, 31.33]], "relaxed_positions_A": [[1.59, 0.92, 6.54], [-0.0, 1.83, 8.1], [1.59, 0.92, 9.65], [0.0, 1.83, 12.7], [1.59, 0.92, 14.26], [0.0, 1.83, 15.81], [1.59, 0.92, 18.9], [0.0, 1.83, 20.46], [1.59, 0.92, 22.01], [-0.0, 1.83, 25.06], [1.59, 0.91, 26.62], [-0.0, 1.83, 28.17], [1.57, 0.89, 55.01], [-0.03, 1.8, 53.3], [1.56, 0.89, 51.59], [-0.03, 1.81, 48.24], [1.55, 0.9, 46.53], [-0.04, 1.81, 44.81], [1.56, 0.9, 41.54], [-0.03, 1.81, 39.83], [1.56, 0.9, 38.11], [1.57, 2.73, 34.73], [-0.02, 1.81, 33.01], [1.57, 2.73, 31.3]], "largest_force_eV_per_A": 0.01}, "notes_on_the_results": {"warnings": ["The joined cell has rearranged, moving an atom of Se in WSe₂ by 1.8 Å, and another search could end elsewhere.", "Alone, the slab of WSe₂ has rearranged, moving an atom of Se by 1.8 Å, much as in the joined cell. Its bare levels are that slab's, and the work is measured against it."]}, "run_times": ["structure search with the learned potential PET-MAD and D3 (24 atoms): 118 s on 16 vCPUs (Intel Xeon).", "r²SCAN+rVV10 potentials and edges of a bulk crystal in our DFT code, 2 runs (6 atoms): 5 to 6 s each on 16 vCPUs (AMD EPYC, Intel Xeon).", "HSE06 band edges of a bulk crystal in our DFT code, 2 runs (6 atoms): 6 to 15 s each on 16 vCPUs (AMD EPYC).", "r²SCAN+rVV10 relaxation of a slab in our DFT code, 3 runs (12 to 24 atoms): 13 to 33 s each on 16 vCPUs (AMD EPYC).", "r²SCAN+rVV10 single point of a slab in our DFT code, 3 runs (12 to 24 atoms): 5 to 20 s each on 16 vCPUs (AMD EPYC)."]}